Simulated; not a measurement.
{"formula": "KTlW2O8", "space_group": "C2/c", "property": "Bader charges", "method": {"name": "r²SCAN, with Bader's analysis of the density", "program": "our DFT code", "known_error": "In our tests on over 100 crystals, our DFT code's and VASP's mean charges of an element differed by 0.01 e in the median, and by about 0.3 e at most, in perchlorates, where our DFT code's match a calculation with all the electrons."}, "notes": ["Sites are numbered by element in the order of the structure's list, and are given only where an element's atoms differ by 0.05 e or more.", "A Bader charge is not an oxidation state: in a salt it's usually smaller, and in an alloy it also counts how the atoms share the space.", "Our own script averages the atoms' charges, and gives any maximum of the density on a bond between two like atoms of a non-metal or metalloid to those atoms.", "The values leave out spin–orbit coupling.", "The remaining notes are on the crystal's structure and ground state.", "The gap in r²SCAN is typically 20 to 30% too narrow, by our tests."], "values": {"mean_charges_e": {"K": 0.89, "Tl": 1.8, "W": 3.09, "O": -1.11}, "charges_of_unlike_sites_e": {"O1": -1.18, "O2": -1.05, "O3": -1.13, "O4": -1.07}, "mean_basin_volumes_Å3": {"K": 18.5, "Tl": 15.1, "W": 9.1, "O": 13.4}}, "structure": {"cell": {"a": 10.969, "b": 10.332, "c": 7.471, "beta": 131.31}, "sites": [["K", "4e", 0, 0.2082, 0.25], ["Tl", "4e", 0, 0.7718, 0.25], ["W", "8f", 0.1994, 0.4988, 0.2299], ["O", "8f", 0.0133, 0.3904, 0.9614], ["O", "8f", 0.1375, 0.099, 0.6923], ["O", "8f", 0.1901, 0.4334, 0.444], ["O", "8f", 0.2038, 0.1504, 0.1245]], "relaxed_in": "r²SCAN", "starting_structure": "a guess, made by putting other elements into another crystal's structure, and relaxing or resizing it with learned potentials"}, "ground_state": {"method": "r²SCAN", "program": "our DFT code", "energy_above_hull_meV_per_atom": 0, "magnetic_order": "none"}, "run_times": {"this_property": ["Our DFT code, r²SCAN single point with Bader charges (24 atoms, 5×5×5 k-mesh): 16 s on 16 vCPUs (Intel Xeon)."]}}